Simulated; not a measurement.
{"formula": "Tl6At5Br", "space_group": "C2/m", "property": "orbital make-up of the electronic states", "method": {"name": "r²SCAN+rVV10, with Löwdin's projections of the states", "program": "our DFT code", "known_error": "In our tests on 61 crystals, our DFT code and VASP agreed within 0.05 eV on a centre and 1 point on a share nine times in ten, but another choice of orbitals often changes a share by 10 to 60% of itself, and typically moves a centre by 0.1 eV, or by 0.3 for an early metal's d and 0.7 for a metal's p."}, "notes": ["Our DFT code projects the states on free atoms' orbitals, made orthogonal by Löwdin's method, and our own script averages over energy, so counts and shares are approximate.", "A shell's centre is the mean energy of the middle 80% of its filled states, over all its element's atoms, and its marks are the means around their 10% and 90% points. Its count includes its share of the bonds, so a formally empty shell has one too.", "Energies are from the valence-band top, and states are counted down to −17 eV. A shell may have gaps between its marks, so its centre is a mean and needn't be a level. Weight in a distant band can pull a mark far out, and the centre too.", "The shares of the highest filled and the lowest empty state are means over any states that are degenerate with them. Those within 0.3 eV can differ, since a flatter band nearby can outweigh that state.", "The rest of the states lies in shells that aren't named, such as most elements' outer s, or in no orbital, as between the atoms.", "These states are calculated without spin–orbit coupling, which would split At 6p, Br 4p and Tl 6p.", "The remaining notes are on the crystal's structure and ground state.", "Nearly all the compounds of At from which the hull is built are copies of like elements' compounds, so a missing competing phase is likelier than usual.", "Spin–orbit coupling, left out unless a result names it, is strong in At. In our r²SCAN tests it raised four astatides' formation energies by 0.2 eV per At atom, lowered KAtF₄'s by as much, and narrowed the astatides' gaps by up to 0.9 eV.", "Without spin–orbit coupling, the gap in r²SCAN+rVV10 of a halide of Tl or Pb is typically about 10% too narrow.", "With spin–orbit coupling a gap in r²SCAN+rVV10 is usually too narrow, so it needn't be nearer the real one than the gap without."], "values": {"filled_shells": {"Tl 6s": {"electrons_per_atom": 2.0, "centre_eV": -4.48, "lower_mark_eV": -5.5, "upper_mark_eV": -0.7}, "Tl 6p": {"electrons_per_atom": 1.0, "centre_eV": null, "lower_mark_eV": null, "upper_mark_eV": -1.1}, "At 6p": {"electrons_per_atom": 5.1, "centre_eV": -1.6, "lower_mark_eV": -3.7, "upper_mark_eV": -0.6}, "Br 4p": {"electrons_per_atom": 5.4, "centre_eV": -2.37, "lower_mark_eV": -4.1, "upper_mark_eV": -1.3}}, "shares_within_0.3_eV_of_the_valence_band_top_percent": {"At 6p": 62, "Tl 6s": 28, "Br 4p": 5, "Tl 6p": 4, "the rest": 1}, "shares_within_0.3_eV_of_the_conduction_band_bottom_percent": {"Tl 6p": 82, "At 6p": 3, "Tl 6s": 1, "the rest": 14}, "shares_of_the_highest_filled_state_percent": {"At 6p": 61, "Tl 6s": 33, "Br 4p": 5, "Tl 6p": 1, "the rest": 1}, "shares_of_the_lowest_empty_state_percent": {"Tl 6p": 85, "the rest": 15}}, "structure": {"cell": {"a": 8.519, "b": 14.873, "c": 8.546, "beta": 109.8}, "sites": [["Tl", "4i", 0.2687, 0, 0.7508], ["Tl", "8j", 0.236, 0.3411, 0.7372], ["At", "2a", 0, 0, 0], ["At", "4g", 0, 0.3226, 0], ["At", "4h", 0, 0.1619, 0.5], ["Br", "2d", 0, 0.5, 0.5]], "relaxed_in": "r²SCAN+rVV10", "starting_structure": "a guess, made by putting other elements into another crystal's structure, with its cell estimated from like compounds, by learned potentials and a fit to DFT's volumes"}, "ground_state": {"method": "r²SCAN+rVV10", "program": "our DFT code", "energy_above_hull_meV_per_atom": 24, "magnetic_order": "none"}, "notes_on_the_results": {"notes": ["Part of Tl 6p lies far down, among the s bands, which pull its lower mark down to −13.3 eV, and can pull its centre too, which comes out at −3.21 eV, so neither is given as a value."]}, "run_times": {"this_property": ["Our DFT code, r²SCAN+rVV10 single point with density of states (12 atoms, 48 k-points, 448-point k-mesh for the density of states): 31 s on 16 vCPUs (AMD EPYC)."]}}